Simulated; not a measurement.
{"material": "Pm-3m HoRh(110) on P-4m2 Si₃Ge(112) [diamond structure (110)]", "family": "metals on semiconductors and insulators", "design": {"substrate": "Si3Ge", "film": "HoRh", "fit": 1}, "method": "One abrupt interface between two stoichiometric slabs in vacuum, at 0 K, with the film strained to the substrate. Indices are on the axes of each space group's standard setting. Each crystal was relaxed beforehand in r²SCAN+rVV10 in VASP. The learned potential PET-MAD ranked its faces and endings, and with D3 chose the arrangement, and but for magnetic metals and some other magnets set the film's thinning and inner displacements and each slab's far face, which DFT holds as they are. r²SCAN+rVV10 in our DFT code (PAW, 480 eV, dipole correction) relaxed up to 6 Å on each side of the interface, and the same atoms of each slab alone, for up to three pairs of endings. The values are those of the pair with the highest work of separation less the cost of its two cuts, which is the potential's less what the bare slabs gain in DFT. Band edges are those of the unstrained bulk crystals in HSE06, plus any spin–orbit shift from r²SCAN in VASP, lined up by the atoms' potentials in each slab's middle, and followed to the interface along any field there.", "check_against_measurements": {"summary": "The barriers were compared with published measurements on 249 pairs, whatever face was measured and with a pair's two barriers related by its measured gap, and were 0.45 eV off for electrons and 0.53 for holes (root mean square), with the largest misses on wide gaps. Their differences between two substrates under one metal beat predicting none, though for electrons only narrowly without the gaps of over 5 eV, but those between two metals on one substrate didn't: they were 0.44 eV off against 0.38, though 70% of those measured at 0.2 eV or more had the right sign. The works were compared with those of 62 pairs, mostly from liquid drops on ceramics or glass and then raised by 28% (the median by which the solid metals' calculated surface energies exceed their liquids' measured surface tensions), and were 0.76 J/m² too high on average, most of all on nitrides, SiC and diamond, and their differences were worse than predicting none (1.04 against 0.54 J/m²). The dipole is unchecked. Where two metals' barriers were calculated to differ by 0.65 eV or more, the measured difference was typically a third of that, so a ranking of metals is the calculation's, and may not hold in real contacts. The 25 electron barriers that were calculated at 0.6 eV or less, with 1.5 eV or more for holes, were 0.5 eV too low on average. About a fifth of the library was added after this comparison: most of its magnets, ordered alloys and semimetals, every crystal of over 24 atoms, and those with Pr, Nd or a noble gas. Eleven electron barriers with those metals, seven of them Cr's, were then 0.77 eV off, or 0.43 without Cr on BN, which was 2.2 eV too low. Three more were stopped unfinished.", "properties": {"electron barrier": {"bar": "missed, with an error in a change of substrate of 0.63 eV, against a bar of 0.40 and 1.31 for predicting no change", "least_change_taken_as_resolved": "0.65 eV"}, "hole barrier": {"bar": "missed, with an error in a change of substrate of 0.80 eV, against a bar of 0.40 and 1.71 for predicting no change", "least_change_taken_as_resolved": "0.8 eV"}}, "failed": {"a barrier's change between two metals on one substrate": "an error of 0.44 eV, against a bar of 0.40 and 0.38 for predicting no change", "work of separation": "an error in a change of 1.04 J/m², against a bar of 0.45 and 0.54 for predicting no change"}}, "known_limit": "Against measurements of liquid metals on crystals with a gap, this method's works of separation did worse than predicting no change. They are those of ideal, clean faces, and can be many times the measured ones, above all on diamond, SiC and nitrides. Where our DFT code holds a lanthanide's 4f shell in the core, it uses pslibrary's PAW files with an added f projector. That projector was set by agreement with VASP, so a repeat in VASP isn't wholly independent.", "warnings": ["The 4f electrons of Ho are held in the core, as for a trivalent atom, by pslibrary's PAW files with an added f projector that was set by agreement with VASP.", "Si₃Ge is a small ordered cell, which stands for a crystal whose mixed atoms are usually disordered. Its gap and band edges may differ from a random one's by a few tenths of an eV.", "Nothing tests how far the two crystals would react in time, or whether this interface could be grown. Other faces, endings or oxygen contents can give very different values."], "caution": "Some of these results are doubtful; see the notes after them.", "substrate": {"formula": "Si3Ge", "space_group": "P-4m2", "lattice_lengths_A": [3.868, 3.868, 5.496], "face": "(112)", "cells_in_the_ending": 1, "outer_planes_before_relaxing": "Si₃Ge, Si₃Ge at 2.0 Å", "on_the_relaxed_bare_face": "each element's outermost atom lies at a depth of 0.0 Å for Ge and 0.3 Å for Si", "hse06_gap_eV": 0.82, "r2scan_rvv10_gap_without_spin_orbit_coupling_eV": 0.47, "spin_orbit_coupling_included": true, "bare_ionisation_energy_eV": 5.28, "bare_electron_affinity_eV": 4.46}, "film": {"formula": "HoRh", "space_group": "Pm-3m", "lattice_lengths_A": [3.374, 3.374, 3.374], "face": "(110)", "cells_in_the_ending": 1, "outer_planes_before_relaxing": "HoRh, HoRh at 2.4 Å", "on_the_relaxed_bare_face": "each element's outermost atom lies at a depth of 0.0 Å for Ho and 0.3 Å for Rh", "note": "The lattice lengths are the unstrained crystal's, and the bare levels the strained film's.", "bare_work_function_eV": 3.77}, "fit": "8 cells of HoRh(110) on 3 of Si₃Ge(112), with [1-10] along [20-1], in 127.3 Å² and 236 atoms; the film is strained by −0.5% and −0.7% in the plane and +0.8% along its normal", "values": {"electron_barrier_eV": 0.43, "hole_barrier_eV": 0.4, "work_of_separation_J_per_m2": 2.84, "shortest_distance_across_A": 2.38, "interface_dipole_eV": -1.12}, "standard_errors": {}, "definitions": {"electron_barrier_eV": "The substrate's conduction edge less the Fermi level.", "hole_barrier_eV": "The Fermi level less the substrate's valence edge.", "work_of_separation_J_per_m2": "The energy to part the interface into two relaxed slabs, with the film still strained.", "shortest_distance_across_A": "The shortest distance between an atom of the substrate and one of the film.", "interface_dipole_eV": "How far joining raises the film's levels against the substrate's, from where a common vacuum level puts them."}, "search": ["the learned potential PET-MAD, with D3's dispersion, relaxed 32 placings, and has a work of separation of 2.88 J/m² for this one", "Si₃Ge ends, before relaxing and in one cell of its face, in Si₃Ge, Si₃Ge at 2.0 Å", "HoRh ends, before relaxing and in one cell of its face, in HoRh, HoRh at 2.4 Å", "Si₃Ge's indices are on its ordered cell's axes, and its (112) is the (110) face of its parent diamond structure", "the far face of Si₃Ge, away from the interface, is capped with hydrogen, which the count of atoms includes", "the potential has no spin, and was given Y in place of Ho"], "other_endings": [], "bonding": "shortest distance across 2.38 Å (Rh–Si, the film's atom first); contacts within 1.17 times their covalent radii and 0.7 Å of both atoms' shortest: Rh–Si 9.4 per nm² at 2.38–2.59 Å, Rh–Ge 3.1 per nm² at 2.55–2.75 Å, Ho–Si 11.8 per nm² at 2.70–3.15 Å, Ho–Ge 4.7 per nm² at 2.72–3.22 Å", "structure": {"cell_A": [[5.47, 7.754, 0.0], [-10.941, 7.754, 0.0], [0.0, 0.0, 48.0]], "symbols": "Si Ge Si Si Si Ge Si Si Si Ge Si Si Si Ge Si Si Si Ge Si Si Si Ge Si Si Si Ge Si Si Si Ge Si Si Si Ge Si Si Si Ge Si Si Si Ge Si Si Si Ge Si Si H H H H Si Ge Si Si Si Ge Si Si Si Ge Si Si Si Ge Si Si Si Ge Si Si Si Ge Si Si Si Ge Si Si Si Ge Si Si Si Ge Si Si Si Ge Si Si Si Ge Si Si Si Ge Si Si H H H H Si Ge Si Si Si Ge Si Si Si Ge Si Si Si Ge Si Si Si Ge Si Si Si Ge Si Si Si Ge Si Si Si Ge Si Si Si Ge Si Si Si Ge Si Si Si Ge Si Si Si Ge Si Si H H H H Ho Rh Ho Rh Ho Rh Ho Rh Ho Rh Ho Rh Ho Rh Ho Rh Ho Rh Ho Rh Ho Rh Ho Rh Ho Rh Ho Rh Ho Rh Ho Rh Ho Rh Ho Rh Ho Rh Ho Rh Ho Rh Ho Rh Ho Rh Ho Rh Ho Rh Ho Rh Ho Rh Ho Rh Ho Rh Ho Rh Ho Rh Ho Rh Ho Rh Ho Rh Ho Rh Ho Rh Ho Rh Ho Rh Ho Rh Ho Rh", "substrate_atoms": 156, "positions_from_the_learned_potential_A": [[-4.06, 11.55, 7.99], [-2.75, 13.53, 8.0], [-2.75, 9.62, 8.02], [-9.59, 7.72, 8.02], [-1.36, 9.61, 9.91], [-5.46, 11.57, 9.92], [-5.47, 15.44, 9.94], [-6.84, 5.77, 9.94], [-9.57, 7.66, 11.84], [-2.74, 9.63, 11.86], [-2.73, 13.5, 11.86], [-4.1, 11.59, 11.88], [-6.84, 5.72, 13.78], [-5.47, 15.44, 13.8], [-5.47, 11.56, 13.8], [-1.37, 9.64, 13.82], [-4.1, 11.55, 15.72], [-2.74, 13.51, 15.73], [-2.74, 9.63, 15.73], [-9.57, 7.71, 15.75], [-1.37, 9.62, 17.65], [-5.47, 11.58, 17.67], [-5.47, 15.45, 17.67], [-6.84, 5.78, 17.69], [-9.57, 7.69, 19.59], [-2.74, 9.65, 19.61], [-2.74, 13.52, 19.61], [-4.1, 11.61, 19.63], [-6.84, 5.76, 21.53], [-5.47, 15.47, 21.55], [-5.47, 11.6, 21.55], [-1.37, 9.68, 21.57], [-4.1, 11.58, 23.47], [-2.74, 13.54, 23.49], [-2.74, 9.67, 23.49], [-9.57, 7.75, 23.51], [-1.36, 9.62, 25.41], [-5.5, 11.57, 25.38], [-5.48, 15.49, 25.43], [-6.81, 5.84, 25.41], [-9.58, 7.77, 27.35], [-2.72, 9.59, 27.39], [-2.82, 13.57, 27.2], [-4.03, 11.58, 27.22], [-7.38, 5.52, 29.28], [-5.33, 7.45, 29.53], [-5.01, 11.78, 29.26], [-1.2, 9.62, 29.28], [-4.94, 11.55, 6.78], [-7.32, 5.8, 6.76], [-1.89, 9.59, 6.79], [-10.46, 7.72, 6.81], [1.41, 3.8, 7.99], [2.72, 5.78, 8.0], [-8.22, 9.62, 8.02], [1.35, 7.72, 8.02], [-6.83, 9.61, 9.91], [0.01, 3.82, 9.92], [-0.0, 7.69, 9.94], [-6.84, 13.53, 9.94], [1.37, 7.66, 11.84], [-8.21, 9.63, 11.86], [2.74, 5.75, 11.86], [1.37, 3.84, 11.88], [-6.84, 13.48, 13.78], [0.0, 7.68, 13.8], [0.0, 3.8, 13.8], [-6.84, 9.64, 13.82], [1.37, 3.79, 15.72], [2.74, 5.75, 15.73], [-8.21, 9.63, 15.73], [1.37, 7.71, 15.75], [-6.84, 9.62, 17.65], [-0.0, 3.82, 17.67], [0.0, 7.7, 17.67], [-6.84, 13.54, 17.69], [1.37, 7.69, 19.59], [-8.21, 9.65, 19.61], [2.74, 5.77, 19.61], [1.37, 3.85, 19.63], [-6.84, 13.51, 21.53], [-0.0, 7.72, 21.55], [0.0, 3.84, 21.55], [-6.84, 9.68, 21.57], [1.37, 3.83, 23.47], [2.74, 5.79, 23.49], [-8.21, 9.67, 23.49], [1.37, 7.75, 23.51], [-6.86, 9.62, 25.43], [0.03, 3.86, 25.46], [-0.03, 7.69, 25.37], [-6.83, 13.54, 25.47], [1.45, 7.64, 27.15], [-8.14, 9.69, 27.46], [2.77, 5.71, 27.41], [1.31, 3.85, 27.5], [-6.66, 13.47, 29.26], [5.34, 7.82, 29.22], [0.08, 3.63, 29.54], [-7.02, 9.92, 29.61], [0.53, 3.8, 6.78], [3.62, 5.8, 6.76], [-7.36, 9.59, 6.79], [0.48, 7.72, 6.81], [-4.06, 3.8, 7.99], [-2.75, 5.78, 8.0], [2.72, 9.62, 8.02], [-4.12, 7.72, 8.02], [-1.36, 1.85, 9.91], [0.01, 11.57, 9.92], [-5.47, 7.69, 9.94], [-1.37, 5.77, 9.94], [-4.1, 7.66, 11.84], [2.73, 9.63, 11.86], [-2.73, 5.75, 11.86], [-4.1, 3.84, 11.88], [-1.37, 5.72, 13.78], [-5.47, 7.68, 13.8], [0.0, 11.56, 13.8], [-1.37, 1.89, 13.82], [-4.1, 3.79, 15.72], [-2.74, 5.75, 15.73], [2.74, 9.63, 15.73], [-4.1, 7.71, 15.75], [-1.37, 1.86, 17.65], [0.0, 11.58, 17.67], [-5.47, 7.7, 17.67], [-1.37, 5.78, 17.69], [-4.1, 7.69, 19.59], [2.74, 9.65, 19.61], [-2.74, 5.77, 19.61], [-4.1, 3.85, 19.63], [-1.37, 5.76, 21.53], [-5.47, 7.72, 21.55], [0.0, 11.6, 21.55], [-1.37, 1.92, 21.57], [-4.1, 3.83, 23.47], [-2.74, 5.79, 23.49], [2.74, 9.67, 23.49], [-4.1, 7.75, 23.51], [-1.33, 1.92, 25.35], [-0.01, 11.62, 25.44], [-5.45, 7.73, 25.45], [-1.39, 5.79, 25.48], [-4.15, 7.67, 27.42], [2.64, 9.7, 27.18], [-2.68, 5.8, 27.46], [-4.13, 3.94, 27.43], [-1.52, 5.96, 29.56], [0.39, 7.81, 29.18], [-0.17, 11.67, 29.26], [-1.81, 1.77, 29.26], [-4.94, 3.8, 6.78], [-1.85, 5.8, 6.76], [-1.89, 1.84, 6.79], [-4.99, 7.72, 6.81], [-3.42, 9.67, 41.24], [-3.42, 12.57, 40.96], [-2.05, 11.6, 38.73], [-4.79, 10.64, 38.81], [-3.42, 9.67, 36.3], [-3.42, 12.57, 36.3], [-2.1, 11.59, 33.84], [-4.8, 10.59, 33.82], [-3.59, 9.67, 31.15], [-3.41, 12.53, 31.16], [-6.15, 5.79, 41.24], [-6.16, 8.69, 40.96], [-4.79, 7.73, 38.73], [-7.52, 6.76, 38.81], [-6.15, 5.79, 36.3], [-6.15, 8.7, 36.3], [-4.75, 7.75, 33.9], [-7.51, 6.79, 33.82], [-5.99, 5.71, 31.63], [-6.23, 8.74, 31.55], [-6.15, 11.61, 41.24], [-6.16, 14.51, 40.96], [-4.79, 13.54, 38.73], [-7.52, 12.57, 38.81], [-6.15, 11.61, 36.3], [-6.15, 14.51, 36.3], [-4.74, 13.55, 33.86], [3.38, 4.9, 33.91], [-6.3, 11.71, 31.65], [-6.16, 14.48, 31.53], [-8.89, 7.73, 41.24], [-8.89, 10.63, 40.96], [-7.52, 9.67, 38.73], [-10.26, 8.7, 38.81], [-8.89, 7.73, 36.3], [-8.89, 10.64, 36.3], [-7.58, 9.65, 33.89], [-10.22, 8.61, 33.9], [-8.76, 7.63, 31.16], [1.99, 2.95, 31.1], [2.05, 5.79, 41.24], [2.05, 8.69, 40.96], [3.42, 7.73, 38.73], [0.68, 6.76, 38.81], [2.05, 5.79, 36.3], [2.05, 8.7, 36.3], [3.37, 7.71, 33.85], [0.69, 6.73, 33.82], [1.93, 5.88, 31.12], [2.12, 8.71, 31.26], [-0.68, 1.92, 41.24], [-0.69, 4.82, 40.96], [0.68, 3.85, 38.73], [-2.05, 2.88, 38.81], [-0.68, 1.91, 36.3], [-0.68, 4.82, 36.3], [0.74, 3.88, 33.87], [-2.04, 2.91, 33.83], [-0.53, 1.79, 31.65], [-0.66, 4.81, 31.51], [-0.68, 7.73, 41.24], [-0.69, 10.63, 40.96], [0.68, 9.67, 38.73], [-2.05, 8.7, 38.81], [-0.68, 7.73, 36.3], [-0.68, 10.64, 36.3], [0.73, 9.69, 33.86], [-2.1, 8.77, 33.88], [-0.78, 7.84, 31.63], [-0.7, 10.64, 31.5], [-3.42, 3.86, 41.24], [-3.42, 6.76, 40.96], [-2.05, 5.79, 38.73], [-4.79, 4.82, 38.81], [-3.42, 3.85, 36.3], [-3.42, 6.76, 36.3], [-2.09, 5.77, 33.88], [-4.75, 4.75, 33.88], [-3.29, 3.75, 31.17], [-3.25, 6.6, 31.22]], "relaxed_positions_A": [[-4.06, 11.55, 7.99], [-2.75, 13.53, 8.0], [-2.75, 9.62, 8.02], [-9.59, 7.72, 8.02], [-1.36, 9.61, 9.91], [-5.46, 11.57, 9.92], [-5.47, 15.44, 9.94], [-6.84, 5.77, 9.94], [-9.57, 7.66, 11.84], [-2.74, 9.63, 11.86], [-2.73, 13.5, 11.86], [-4.1, 11.59, 11.88], [-6.84, 5.72, 13.78], [-5.47, 15.44, 13.8], [-5.47, 11.56, 13.8], [-1.37, 9.64, 13.82], [-4.1, 11.55, 15.72], [-2.74, 13.51, 15.73], [-2.74, 9.63, 15.73], [-9.57, 7.71, 15.75], [-1.37, 9.62, 17.65], [-5.47, 11.58, 17.67], [-5.47, 15.45, 17.67], [-6.84, 5.78, 17.69], [-9.57, 7.69, 19.59], [-2.74, 9.65, 19.61], [-2.74, 13.52, 19.61], [-4.1, 11.61, 19.63], [-6.84, 5.76, 21.53], [-5.47, 15.47, 21.55], [-5.47, 11.6, 21.55], [-1.37, 9.68, 21.57], [-4.1, 11.58, 23.47], [-2.74, 13.54, 23.49], [-2.74, 9.67, 23.49], [-9.57, 7.75, 23.51], [-1.37, 9.63, 25.44], [-5.51, 11.57, 25.36], [-5.48, 15.49, 25.45], [-6.8, 5.83, 25.4], [-9.56, 7.76, 27.36], [-2.74, 9.6, 27.42], [-2.79, 13.57, 27.2], [-4.05, 11.59, 27.21], [-7.35, 5.53, 29.28], [-5.23, 7.37, 29.63], [-5.06, 11.78, 29.25], [-1.2, 9.62, 29.28], [-4.94, 11.55, 6.78], [-7.32, 5.8, 6.76], [-1.89, 9.59, 6.79], [-10.46, 7.72, 6.81], [1.41, 3.8, 7.99], [2.72, 5.78, 8.0], [-8.22, 9.62, 8.02], [1.35, 7.72, 8.02], [-6.83, 9.61, 9.91], [0.01, 3.82, 9.92], [-0.0, 7.69, 9.94], [-6.84, 13.53, 9.94], [1.37, 7.66, 11.84], [-8.21, 9.63, 11.86], [2.74, 5.75, 11.86], [1.37, 3.84, 11.88], [-6.84, 13.48, 13.78], [0.0, 7.68, 13.8], [0.0, 3.8, 13.8], [-6.84, 9.64, 13.82], [1.37, 3.79, 15.72], [2.74, 5.75, 15.73], [-8.21, 9.63, 15.73], [1.37, 7.71, 15.75], [-6.84, 9.62, 17.65], [0.0, 3.82, 17.67], [0.0, 7.7, 17.67], [-6.84, 13.54, 17.69], [1.37, 7.69, 19.59], [-8.21, 9.65, 19.61], [2.74, 5.77, 19.61], [1.37, 3.85, 19.63], [-6.84, 13.51, 21.53], [0.0, 7.72, 21.55], [0.0, 3.84, 21.55], [-6.84, 9.68, 21.57], [1.37, 3.83, 23.47], [2.74, 5.79, 23.49], [-8.21, 9.67, 23.49], [1.37, 7.75, 23.51], [-6.86, 9.62, 25.43], [0.03, 3.86, 25.45], [-0.04, 7.69, 25.37], [-6.84, 13.54, 25.48], [1.44, 7.66, 27.15], [-8.13, 9.69, 27.48], [2.74, 5.72, 27.43], [1.3, 3.84, 27.5], [-6.69, 13.48, 29.27], [5.36, 7.79, 29.24], [0.05, 3.61, 29.53], [-7.06, 10.02, 29.64], [0.53, 3.8, 6.78], [3.62, 5.8, 6.76], [-7.36, 9.59, 6.79], [0.48, 7.72, 6.81], [-4.06, 3.8, 7.99], [-2.75, 5.78, 8.0], [2.72, 9.62, 8.02], [-4.12, 7.72, 8.02], [-1.36, 1.85, 9.91], [0.01, 11.57, 9.92], [-5.47, 7.69, 9.94], [-1.37, 5.77, 9.94], [-4.1, 7.66, 11.84], [2.73, 9.63, 11.86], [-2.73, 5.75, 11.86], [-4.1, 3.84, 11.88], [-1.37, 5.72, 13.78], [-5.47, 7.68, 13.8], [0.0, 11.56, 13.8], [-1.37, 1.89, 13.82], [-4.1, 3.79, 15.72], [-2.74, 5.75, 15.73], [2.74, 9.63, 15.73], [-4.1, 7.71, 15.75], [-1.37, 1.86, 17.65], [0.0, 11.58, 17.67], [-5.47, 7.7, 17.67], [-1.37, 5.78, 17.69], [-4.1, 7.69, 19.59], [2.74, 9.65, 19.61], [-2.74, 5.77, 19.61], [-4.1, 3.85, 19.63], [-1.37, 5.76, 21.53], [-5.47, 7.72, 21.55], [0.0, 11.6, 21.55], [-1.37, 1.92, 21.57], [-4.1, 3.83, 23.47], [-2.74, 5.79, 23.49], [2.74, 9.67, 23.49], [-4.1, 7.75, 23.51], [-1.33, 1.92, 25.35], [0.0, 11.62, 25.46], [-5.45, 7.74, 25.46], [-1.39, 5.79, 25.47], [-4.16, 7.67, 27.46], [2.66, 9.7, 27.18], [-2.66, 5.81, 27.47], [-4.11, 3.94, 27.44], [-1.44, 5.96, 29.53], [0.42, 7.84, 29.22], [-0.17, 11.66, 29.26], [-1.79, 1.76, 29.26], [-4.94, 3.8, 6.78], [-1.85, 5.8, 6.76], [-1.89, 1.84, 6.79], [-4.99, 7.72, 6.81], [-3.43, 9.68, 41.15], [-3.43, 12.58, 40.87], [-2.06, 11.62, 38.64], [-4.8, 10.65, 38.72], [-3.43, 9.68, 36.21], [-3.43, 12.59, 36.21], [-2.13, 11.58, 33.78], [-4.82, 10.62, 33.81], [-3.62, 9.71, 31.13], [-3.44, 12.52, 31.03], [-6.16, 5.81, 41.15], [-6.17, 8.71, 40.87], [-4.8, 7.74, 38.64], [-7.53, 6.77, 38.72], [-6.16, 5.8, 36.21], [-6.16, 8.71, 36.21], [-4.76, 7.78, 33.83], [-7.51, 6.8, 33.82], [-6.01, 5.69, 31.66], [-6.26, 8.77, 31.5], [-6.16, 11.62, 41.15], [-6.17, 14.52, 40.87], [-4.8, 13.56, 38.64], [-7.53, 12.59, 38.72], [-6.16, 11.62, 36.21], [-6.16, 14.53, 36.21], [-4.73, 13.59, 33.81], [3.37, 4.9, 33.87], [-6.29, 11.74, 31.67], [-6.18, 14.49, 31.55], [-8.9, 7.75, 41.15], [-8.9, 10.65, 40.87], [-7.53, 9.68, 38.64], [-10.27, 8.71, 38.72], [-8.9, 7.74, 36.21], [-8.9, 10.65, 36.21], [-7.6, 9.65, 33.84], [-10.23, 8.63, 33.88], [-8.73, 7.62, 31.15], [1.93, 3.07, 31.13], [2.04, 5.81, 41.15], [2.04, 8.71, 40.87], [3.41, 7.74, 38.64], [0.67, 6.77, 38.72], [2.04, 5.8, 36.21], [2.04, 8.71, 36.21], [3.35, 7.71, 33.8], [0.66, 6.76, 33.8], [1.9, 5.89, 31.14], [2.13, 8.72, 31.18], [-0.69, 1.93, 41.15], [-0.7, 4.83, 40.87], [0.67, 3.86, 38.64], [-2.06, 2.9, 38.72], [-0.69, 1.93, 36.21], [-0.69, 4.83, 36.21], [0.72, 3.9, 33.82], [-2.04, 2.89, 33.81], [-0.51, 1.78, 31.64], [-0.67, 4.79, 31.47], [-0.69, 7.75, 41.15], [-0.7, 10.65, 40.87], [0.67, 9.68, 38.64], [-2.06, 8.71, 38.72], [-0.69, 7.74, 36.21], [-0.69, 10.65, 36.21], [0.72, 9.7, 33.8], [-2.12, 8.78, 33.86], [-0.83, 7.85, 31.63], [-0.72, 10.65, 31.53], [-3.43, 3.87, 41.15], [-3.43, 6.77, 40.87], [-2.06, 5.8, 38.64], [-4.8, 4.83, 38.72], [-3.43, 3.86, 36.21], [-3.43, 6.77, 36.21], [-2.1, 5.77, 33.82], [-4.75, 4.77, 33.87], [-3.28, 3.72, 31.16], [-3.18, 6.46, 31.15]], "largest_force_eV_per_A": 0.044}, "notes_on_the_results": {"warnings": ["Alone, the slab of Si₃Ge has states deep in its gap, as a face that isn't fully reconstructed does. Its bare levels, the dipole and the work may therefore be far from a real surface's, and so may the line-up where the crystals hardly bond."]}, "run_times": ["structure search with the learned potential PET-MAD and D3 (236 atoms): 457 s on 16 vCPUs (AMD EPYC).", "r²SCAN+rVV10 potentials and edges of a bulk crystal in our DFT code (4 atoms): 4 s on 16 vCPUs (AMD EPYC).", "HSE06 band edges of a bulk crystal in our DFT code (4 atoms): 7 s on 16 vCPUs (AMD EPYC).", "r²SCAN+rVV10 relaxation of a slab in our DFT code, 3 runs (80 to 236 atoms): 66 to 1,193 s each on 16 vCPUs (Intel Xeon).", "r²SCAN+rVV10 single point of a slab in our DFT code (236 atoms): 773 s on 60 vCPUs (Intel Xeon).", "r²SCAN+rVV10 single point of a slab in our DFT code, 2 runs (80 to 156 atoms): 232 to 590 s each on 16 vCPUs (Intel Xeon)."]}